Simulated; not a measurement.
{"series": "The 180° wall on (10-10), the zigzag inversion boundary IDB*, in AlN, with Yb in place of Al, neutral, at (0.333, 0.667, 0) of the non-polar parent's cell", "what_changes": "the cell's width", "about": "These values are gathered from the members' own records, and the series may have further members that aren't given here. A pair of members is compared in the methods that have both. The methods disagree on it if two put it in opposite orders, each by more than any stated margin, and it's otherwise too close to tell if one is within that margin. Signs are counted likewise. A percentage is null where the mean size is within the margin. Agreement between methods doesn't show that they're right.", "quantities": [{"quantity": "the defect's binding energy to the wall, in eV", "methods_and_checks": ["Plane-wave PAW DFT at 0 K in the DFT code. The structures are r²SCAN+rVV10's, and the other methods are single points on those, scaled to their own lattices. No measured binding energy was found. In cells of 1.5 to 2.25 times the area, those of 54 cases in wurtzites changed on average by 7% of their mean size (one more took another form), three in PbTiO₃ by 27% and nine in HfO₂ by 23%."], "members": [{"member": "one defect to 93 Å²", "r²SCAN+rVV10": 0.038, "r²SCAN": 0.031, "PBEsol": 0.05, "LDA": 0.053, "HSE06": 0.05}, {"member": "one defect to 185 Å²", "r²SCAN+rVV10": 0.059, "r²SCAN": 0.051, "PBEsol": 0.071, "LDA": 0.074, "HSE06": 0.071}], "agreement": {"margin": 0.02, "all methods": {"on_each_member's_sign": {"agree": 2, "disagree": 0}, "on_each_pair's_order": {"agree": 0, "disagree": 0, "too_close_to_tell": 1}}, "r²SCAN against r²SCAN+rVV10": {"on_each_member's_sign": {"agree": 2, "disagree": 0}, "on_each_pair's_order": {"agree": 0, "disagree": 0, "too_close_to_tell": 1}, "mean_difference": -0.0075, "mean_absolute_difference_as_percent_of_the_mean_size": 15.5, "mean_absolute_difference_in_changes_between_members_as_percent_of_their_mean_size": 4.8}, "PBEsol against r²SCAN+rVV10": {"on_each_member's_sign": {"agree": 2, "disagree": 0}, "on_each_pair's_order": {"agree": 1, "disagree": 0}, "mean_difference": 0.012, "mean_absolute_difference_as_percent_of_the_mean_size": 24.7, "mean_absolute_difference_in_changes_between_members_as_percent_of_their_mean_size": 0.0}, "LDA against r²SCAN+rVV10": {"on_each_member's_sign": {"agree": 2, "disagree": 0}, "on_each_pair's_order": {"agree": 1, "disagree": 0}, "mean_difference": 0.015, "mean_absolute_difference_as_percent_of_the_mean_size": 30.9, "mean_absolute_difference_in_changes_between_members_as_percent_of_their_mean_size": 0.0}, "HSE06 against r²SCAN+rVV10": {"on_each_member's_sign": {"agree": 2, "disagree": 0}, "on_each_pair's_order": {"agree": 1, "disagree": 0}, "mean_difference": 0.012, "mean_absolute_difference_as_percent_of_the_mean_size": 24.7, "mean_absolute_difference_in_changes_between_members_as_percent_of_their_mean_size": 0.0}}}, {"quantity": "the barrier of the step through the defect, as the mean of its two directions, less the clean wall's, in eV", "methods_and_checks": ["Plane-wave PAW DFT at 0 K in the DFT code. The structures are r²SCAN+rVV10's, and the other methods are single points on those, scaled to their own lattices. These barriers are for a periodic cell, and none has been checked against a measurement. In AlN eight defects' effects on one changed by 100% of their mean size, on average, in a cell of twice the area. The wall was held flat, so that all the rows of atoms in one plane reverse together. A wall that moves row by row meets lower barriers."], "members": [{"member": "one defect to 93 Å²", "r²SCAN+rVV10": 0.176, "r²SCAN": 0.184, "PBEsol": 0.143, "LDA": 0.138, "HSE06": 0.188}, {"member": "one defect to 185 Å²", "r²SCAN+rVV10": 0.022, "r²SCAN": 0.027, "PBEsol": -0.002, "LDA": -0.007, "HSE06": 0.02}], "agreement": {"margin": 0.02, "all methods": {"on_each_member's_sign": {"agree": 1, "disagree": 0, "too_close_to_tell": 1}, "on_each_pair's_order": {"agree": 1, "disagree": 0}}, "r²SCAN against r²SCAN+rVV10": {"on_each_member's_sign": {"agree": 2, "disagree": 0}, "on_each_pair's_order": {"agree": 1, "disagree": 0}, "mean_difference": 0.0065, "mean_absolute_difference_as_percent_of_the_mean_size": 6.6, "mean_absolute_difference_in_changes_between_members_as_percent_of_their_mean_size": 1.9}, "PBEsol against r²SCAN+rVV10": {"on_each_member's_sign": {"agree": 1, "disagree": 0, "too_close_to_tell": 1}, "on_each_pair's_order": {"agree": 1, "disagree": 0}, "mean_difference": -0.0285, "mean_absolute_difference_as_percent_of_the_mean_size": 28.8, "mean_absolute_difference_in_changes_between_members_as_percent_of_their_mean_size": 5.8}, "LDA against r²SCAN+rVV10": {"on_each_member's_sign": {"agree": 1, "disagree": 0, "too_close_to_tell": 1}, "on_each_pair's_order": {"agree": 1, "disagree": 0}, "mean_difference": -0.0335, "mean_absolute_difference_as_percent_of_the_mean_size": 33.8, "mean_absolute_difference_in_changes_between_members_as_percent_of_their_mean_size": 5.8}, "HSE06 against r²SCAN+rVV10": {"on_each_member's_sign": {"agree": 1, "disagree": 0, "too_close_to_tell": 1}, "on_each_pair's_order": {"agree": 1, "disagree": 0}, "mean_difference": 0.005, "mean_absolute_difference_as_percent_of_the_mean_size": 7.1, "mean_absolute_difference_in_changes_between_members_as_percent_of_their_mean_size": 9.1}}}, {"quantity": "the highest climb to pass the defect, in the harder direction, less the clean wall's barrier, in eV", "methods_and_checks": ["Plane-wave PAW DFT at 0 K in the DFT code. The structures are r²SCAN+rVV10's, and the other methods are single points on those, scaled to their own lattices. These barriers are for a periodic cell, and none has been checked against a measurement. In AlN eight defects' effects on one changed by 100% of their mean size, on average, in a cell of twice the area. The wall was held flat, so that all the rows of atoms in one plane reverse together. A wall that moves row by row meets lower barriers."], "members": [{"member": "one defect to 93 Å²", "r²SCAN+rVV10": 0.236, "r²SCAN": 0.24, "PBEsol": 0.2, "LDA": 0.198, "HSE06": 0.249}, {"member": "one defect to 185 Å²", "r²SCAN+rVV10": 0.096, "r²SCAN": 0.096, "PBEsol": 0.071, "LDA": 0.074, "HSE06": 0.096}], "agreement": {"margin": 0.02, "all methods": {"on_each_member's_sign": {"agree": 2, "disagree": 0}, "on_each_pair's_order": {"agree": 1, "disagree": 0}}, "r²SCAN against r²SCAN+rVV10": {"on_each_member's_sign": {"agree": 2, "disagree": 0}, "on_each_pair's_order": {"agree": 1, "disagree": 0}, "mean_difference": 0.002, "mean_absolute_difference_as_percent_of_the_mean_size": 1.2, "mean_absolute_difference_in_changes_between_members_as_percent_of_their_mean_size": 2.9}, "PBEsol against r²SCAN+rVV10": {"on_each_member's_sign": {"agree": 2, "disagree": 0}, "on_each_pair's_order": {"agree": 1, "disagree": 0}, "mean_difference": -0.0305, "mean_absolute_difference_as_percent_of_the_mean_size": 18.4, "mean_absolute_difference_in_changes_between_members_as_percent_of_their_mean_size": 7.9}, "LDA against r²SCAN+rVV10": {"on_each_member's_sign": {"agree": 2, "disagree": 0}, "on_each_pair's_order": {"agree": 1, "disagree": 0}, "mean_difference": -0.03, "mean_absolute_difference_as_percent_of_the_mean_size": 18.1, "mean_absolute_difference_in_changes_between_members_as_percent_of_their_mean_size": 11.4}, "HSE06 against r²SCAN+rVV10": {"on_each_member's_sign": {"agree": 2, "disagree": 0}, "on_each_pair's_order": {"agree": 1, "disagree": 0}, "mean_difference": 0.0065, "mean_absolute_difference_as_percent_of_the_mean_size": 3.9, "mean_absolute_difference_in_changes_between_members_as_percent_of_their_mean_size": 9.3}}}]}